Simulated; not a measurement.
{"material": "Fd-3m La₂Zr₂O₇(110) on F-43m GaN(110)", "family": "junctions of semiconductors and insulators", "design": {"substrate": "GaN F-43m", "film": "La2Zr2O7", "fit": 1}, "method": "One abrupt interface between two stoichiometric slabs in vacuum, at 0 K, with the film strained to the substrate. Indices are on the axes of each space group's standard setting. Each crystal was relaxed beforehand in r²SCAN+rVV10 in VASP. The learned potential PET-MAD ranked its faces and endings, and with D3 chose the arrangement, and but for magnetic metals and some other magnets set the film's thinning and inner displacements and each slab's far face, which DFT holds as they are. r²SCAN+rVV10 in our DFT code (PAW, 480 eV, dipole correction) relaxed up to 6 Å on each side of the interface, and the same atoms of each slab alone, for up to three pairs of endings. The values are those of the pair with the highest work of separation less the cost of its two cuts, which is the potential's less what the bare slabs gain in DFT. Band edges are those of the unstrained bulk crystals in HSE06, plus any spin–orbit shift from r²SCAN in VASP, lined up by the atoms' potentials in each slab's middle, and followed to the interface along any field there.", "check_against_measurements": {"summary": "The valence offsets were compared with published measurements on 103 pairs, whatever face was measured, and the conduction offsets on 40, many of them derived from measured gaps. They were 0.91 and 0.93 eV off (root mean square). Half of the valence offsets were within 0.38 eV, but 19 missed by over 1 eV, and the worst by 3.9 eV. Sorted afterwards, those with a face that is said to be made neutral by a partly filled plane, or with a warning of a field, did no better than predicting no change, and those with a gap of over 6 eV were about 1.2 eV off. The work and the dipole are unchecked. About a fifth of the library was added after this comparison: most of its magnets, ordered alloys and semimetals, every crystal of over 24 atoms, and those with Pr, Nd or a noble gas.", "properties": {"valence offset": {"bar": "missed, with a mean error in a change of 0.92 eV, against a bar of 0.35 and 1.76 for predicting no change", "least_change_taken_as_resolved": "0.95 eV"}, "conduction offset": {"bar": "missed, with a mean error in a change of 0.70 eV, against a bar of 0.35 and 1.42 for predicting no change", "least_change_taken_as_resolved": "0.95 eV"}}}, "known_limit": "Our DFT code often warns that a k-mesh, which is shifted off Γ, lacks the crystal's symmetry. For 107 bulk crystals with that warning, the HSE06 gaps were within 0.1 eV of VASP's. Its effect on the slabs is untested.", "warnings": ["Nothing tests how far the two crystals would react in time, or whether this interface could be grown. Other faces, endings or oxygen contents can give very different values."], "caution": "Some of these results are doubtful; see the notes after them.", "substrate": {"formula": "GaN", "space_group": "F-43m", "lattice_lengths_A": [4.497, 4.497, 4.497], "face": "(110)", "cells_in_the_ending": 1, "outer_planes_before_relaxing": "GaN, GaN at 1.6 Å", "on_the_relaxed_bare_face": "each element's outermost atom lies at a depth of 0.0 Å for N and 0.2 Å for Ga", "hse06_gap_eV": 3.0, "r2scan_rvv10_gap_without_spin_orbit_coupling_eV": 2.14, "spin_orbit_coupling_included": true, "bare_ionisation_energy_eV": 6.66, "bare_electron_affinity_eV": 3.66}, "film": {"formula": "La2Zr2O7", "space_group": "Fd-3m", "lattice_lengths_A": [10.784, 10.784, 10.784], "face": "(110)", "cells_in_the_ending": 1, "outer_planes_before_relaxing": "O₂, LaZr at 0.3 Å, O₂ at 0.7 Å, La₂Zr₂O₆ at 2.2 Å (the cut goes through a plane of O₄, and leaves it partly filled, with O₂)", "on_the_relaxed_bare_face": "each element's outermost atom lies at a depth of 0.0 Å for O, 0.2 Å for La and 0.3 Å for Zr", "note": "The lattice lengths are the unstrained crystal's, and the bare levels the strained film's.", "hse06_gap_eV": 5.55, "r2scan_rvv10_gap_without_spin_orbit_coupling_eV": 4.49, "spin_orbit_coupling_included": true, "bare_ionisation_energy_eV": 6.65, "bare_electron_affinity_eV": 1.11}, "fit": "1 cell of La₂Zr₂O₇(110) on 6 of GaN(110), with [1-10] along [1-1-1], in 85.8 Å² and 254 atoms; the film is strained by +2.1% and +2.1% in the plane and −1.3% along its normal", "values": {"valence_offset_eV": -1.26, "conduction_offset_eV": 1.29, "work_of_separation_J_per_m2": 1.01, "shortest_distance_across_A": 1.89, "interface_dipole_eV": -1.27, "alignment": "straddling (type I), with the lower conduction edge in GaN and the higher valence edge in GaN"}, "standard_errors": {}, "definitions": {"valence_offset_eV": "The film's valence edge less the substrate's.", "conduction_offset_eV": "The film's conduction edge less the substrate's.", "work_of_separation_J_per_m2": "The energy to part the interface into two relaxed slabs, with the film still strained.", "shortest_distance_across_A": "The shortest distance between an atom of the substrate and one of the film.", "interface_dipole_eV": "How far joining raises the film's levels against the substrate's, from where a common vacuum level puts them."}, "search": ["the learned potential PET-MAD, with D3's dispersion, relaxed 32 placings, and has a work of separation of 0.98 J/m² for this one", "GaN ends, before relaxing and in one cell of its face, in GaN, GaN at 1.6 Å", "La₂Zr₂O₇ ends, before relaxing and in one cell of its face, in O₂, LaZr at 0.3 Å, O₂ at 0.7 Å, La₂Zr₂O₆ at 2.2 Å (the cut goes through a plane of O₄, and leaves it partly filled, with O₂)"], "other_endings": [], "bonding": "shortest distance across 1.89 Å (O–Ga, the film's atom first); contacts within 1.17 times their covalent radii and 0.7 Å of both atoms' shortest: O–Ga 3.5 per nm² at 1.89–2.10 Å, Zr–N 1.2 per nm² at 2.16 Å, La–N 3.5 per nm² at 2.74–3.02 Å", "structure": {"cell_A": [[6.359, 4.497, 0.0], [-6.359, 8.993, 0.0], [0.0, 0.0, 51.84]], "symbols": "Ga N Ga N Ga N Ga N Ga N Ga N Ga N Ga N Ga N Ga N Ga N Ga N Ga N Ga N Ga N Ga N Ga N Ga N Ga N Ga N Ga N Ga N Ga N Ga N Ga N Ga N Ga N Ga N Ga N Ga N Ga N Ga N Ga N Ga N Ga N Ga N Ga N Ga N Ga N Ga N Ga N Ga N Ga N Ga N Ga N Ga N Ga N Ga N Ga N Ga N Ga N Ga N Ga N Ga N Ga N Ga N Ga N Ga N Ga N Ga N Ga N Ga N Ga N Ga N Ga N Ga N Ga N Ga N Ga N Ga N Ga N Ga N O O La Zr O O La La Zr Zr O O O O O O O O O O La La Zr Zr O O O O La La Zr Zr O O O O O O O O O O La La Zr Zr O O O O La La Zr Zr O O O O O O O O O O La La Zr Zr O O O O La La Zr Zr O O O O O O O O O O La La Zr Zr O O O O La La Zr Zr O O O O O O O O La Zr O O", "substrate_atoms": 144, "positions_from_the_learned_potential_A": [[-1.59, 6.96, 7.02], [0.0, 7.86, 6.79], [-3.18, 4.51, 8.35], [-1.59, 5.61, 8.39], [-1.59, 6.75, 10.0], [-3.18, 7.88, 9.97], [-3.18, 4.5, 11.57], [-1.59, 5.62, 11.57], [-1.59, 6.74, 13.16], [-3.18, 7.87, 13.16], [-0.0, 4.5, 14.75], [-1.59, 5.62, 14.75], [-1.59, 6.74, 16.34], [-0.0, 7.87, 16.34], [-3.18, 4.5, 17.93], [-1.59, 5.62, 17.93], [-1.6, 6.74, 19.53], [-3.19, 7.86, 19.51], [3.16, 8.99, 21.13], [-1.61, 5.64, 21.14], [-1.64, 6.72, 22.8], [-3.2, 7.87, 22.7], [3.13, 8.96, 24.37], [-1.69, 5.66, 24.39], [-1.59, 11.46, 7.02], [0.0, 12.35, 6.79], [-3.18, 9.01, 8.35], [-1.59, 10.11, 8.39], [-1.59, 11.25, 10.0], [3.18, 3.38, 9.97], [-3.18, 8.99, 11.57], [-1.59, 10.12, 11.57], [-1.59, 11.24, 13.16], [3.18, 3.37, 13.16], [-0.0, 8.99, 14.75], [-1.59, 10.12, 14.75], [-1.59, 11.24, 16.34], [-0.0, 12.37, 16.34], [-3.18, 8.99, 17.93], [-1.59, 10.12, 17.93], [-1.59, 11.23, 19.51], [3.18, 3.36, 19.5], [-3.18, 8.99, 21.07], [-1.58, 10.11, 21.12], [-1.55, 11.25, 22.72], [3.22, 3.36, 22.62], [-3.14, 9.23, 24.01], [-1.59, 10.15, 24.33], [1.59, 2.47, 7.02], [3.18, 3.36, 6.79], [0.0, 0.02, 8.35], [-4.77, 10.11, 8.39], [1.59, 2.26, 10.0], [0.0, 3.38, 9.97], [0.0, 0.0, 11.57], [1.59, 1.12, 11.57], [1.59, 2.25, 13.16], [0.0, 3.37, 13.16], [-3.18, 8.99, 14.75], [1.59, 1.12, 14.75], [1.59, 2.25, 16.34], [3.18, 3.37, 16.34], [0.0, 0.0, 17.93], [1.59, 1.12, 17.93], [1.58, 2.26, 19.49], [0.0, 3.38, 19.51], [-6.35, 8.99, 21.05], [1.59, 1.13, 21.08], [1.59, 2.32, 22.62], [-0.01, 3.4, 22.64], [0.11, 0.23, 23.97], [1.65, 1.23, 24.24], [1.59, 6.96, 7.02], [3.18, 7.86, 6.79], [0.0, 4.51, 8.35], [1.59, 5.61, 8.39], [1.59, 6.75, 10.0], [0.0, 7.88, 9.97], [-0.0, 4.5, 11.57], [1.59, 5.62, 11.57], [1.59, 6.74, 13.16], [0.0, 7.87, 13.16], [3.18, 4.5, 14.75], [1.59, 5.62, 14.75], [1.59, 6.74, 16.34], [3.18, 7.87, 16.34], [-0.0, 4.5, 17.93], [1.59, 5.62, 17.93], [1.59, 6.76, 19.51], [-0.01, 7.86, 19.52], [-0.01, 4.54, 21.07], [1.59, 5.64, 21.11], [1.57, 6.73, 22.78], [-0.03, 7.83, 22.74], [-0.15, 4.61, 24.17], [1.57, 5.46, 24.32], [-4.77, 6.96, 7.02], [-3.18, 7.86, 6.79], [0.0, 9.01, 8.35], [1.59, 10.11, 8.39], [-4.77, 6.75, 10.0], [0.0, 12.38, 9.97], [-0.0, 8.99, 11.57], [1.59, 10.12, 11.57], [1.59, 11.24, 13.16], [0.0, 12.37, 13.16], [3.18, 8.99, 14.75], [1.59, 10.12, 14.75], [-4.77, 6.74, 16.34], [-3.18, 7.87, 16.34], [-0.0, 8.99, 17.93], [1.59, 10.12, 17.93], [1.59, 11.22, 19.52], [0.0, 12.35, 19.5], [0.0, 8.97, 21.11], [1.58, 10.11, 21.12], [1.62, 11.18, 22.78], [0.04, 12.35, 22.69], [-0.0, 9.21, 24.09], [1.59, 10.06, 24.33], [-1.59, 2.47, 7.02], [0.0, 3.36, 6.79], [3.18, 4.51, 8.35], [4.77, 5.61, 8.39], [-1.59, 2.26, 10.0], [3.18, 7.88, 9.97], [3.18, 4.5, 11.57], [4.77, 5.62, 11.57], [4.77, 6.74, 13.16], [3.18, 7.87, 13.16], [6.36, 4.5, 14.75], [4.77, 5.62, 14.75], [-1.59, 2.25, 16.34], [-0.0, 3.37, 16.34], [3.18, 4.5, 17.93], [4.77, 5.62, 17.93], [-1.59, 2.27, 19.48], [3.18, 7.88, 19.52], [3.18, 4.53, 21.02], [4.78, 5.62, 21.06], [-1.59, 2.33, 22.59], [3.15, 7.84, 22.71], [3.23, 4.73, 23.92], [4.84, 5.63, 24.12], [2.67, 6.21, 45.04], [-0.9, 3.7, 45.05], [1.75, 3.78, 44.8], [4.72, 6.3, 44.73], [0.49, 1.41, 44.51], [4.36, 4.14, 44.51], [-1.52, 5.02, 43.07], [1.63, 7.25, 43.07], [-4.92, 9.64, 42.89], [-1.59, 11.99, 42.89], [0.95, 4.87, 43.04], [2.54, 9.37, 42.91], [0.43, 12.35, 42.89], [2.72, 2.37, 43.09], [4.31, 6.88, 42.92], [-0.83, 7.38, 43.02], [0.54, 1.52, 41.37], [-3.59, 8.61, 41.65], [-1.06, 10.4, 41.64], [4.25, 4.13, 41.37], [1.62, 10.66, 41.32], [1.57, 3.99, 41.03], [4.75, 6.24, 41.02], [-1.49, 8.31, 41.29], [2.7, 6.32, 40.79], [0.54, 8.2, 40.77], [-2.05, 6.36, 40.77], [-1.0, 3.7, 40.78], [-1.55, 11.77, 39.25], [-4.73, 9.52, 39.25], [1.63, 7.28, 39.25], [-1.55, 5.03, 39.25], [0.83, 11.79, 39.25], [2.44, 2.76, 39.25], [0.55, 5.44, 39.24], [2.72, 9.11, 39.25], [-2.07, 9.12, 39.25], [5.33, 5.43, 39.25], [0.55, 8.2, 37.69], [2.71, 6.35, 37.69], [-1.03, 3.7, 37.69], [-2.07, 6.35, 37.69], [1.63, 3.9, 37.37], [1.63, 10.65, 37.36], [-1.55, 8.4, 37.37], [4.81, 6.15, 37.37], [-3.65, 8.59, 37.04], [0.55, 1.46, 37.05], [4.29, 4.11, 37.04], [-1.03, 10.44, 37.04], [-1.55, 5.03, 35.48], [1.63, 7.27, 35.48], [-4.73, 9.52, 35.48], [-1.55, 11.77, 35.48], [0.83, 5.04, 35.48], [2.44, 9.51, 35.48], [0.55, 12.19, 35.48], [2.72, 2.36, 35.49], [4.29, 6.87, 35.49], [-1.03, 7.67, 35.48], [0.55, 1.46, 33.93], [-3.64, 8.6, 33.93], [-1.03, 10.44, 33.93], [4.29, 4.11, 33.93], [1.63, 10.65, 33.6], [1.63, 3.9, 33.6], [4.81, 6.15, 33.6], [-1.54, 8.4, 33.6], [2.71, 6.35, 33.28], [0.55, 8.2, 33.28], [-2.07, 6.36, 33.28], [-1.03, 3.7, 33.28], [-1.55, 11.77, 31.72], [-4.73, 9.52, 31.72], [1.63, 7.28, 31.72], [-1.55, 5.03, 31.72], [0.83, 11.79, 31.72], [2.44, 2.76, 31.72], [0.55, 5.44, 31.72], [2.72, 9.11, 31.73], [-2.07, 9.12, 31.72], [5.33, 5.43, 31.72], [0.59, 8.19, 30.15], [2.71, 6.3, 30.22], [-0.97, 3.6, 30.31], [-1.97, 6.4, 30.25], [1.42, 4.07, 29.93], [1.72, 10.6, 29.73], [-1.46, 8.31, 29.7], [4.76, 6.22, 29.91], [-3.63, 8.46, 29.47], [0.61, 1.46, 29.61], [4.27, 4.08, 29.52], [-1.06, 10.42, 29.41], [-1.53, 5.31, 27.3], [1.73, 7.35, 27.87], [-4.87, 9.44, 28.18], [-1.56, 11.9, 28.05], [0.94, 4.91, 27.86], [2.68, 9.44, 28.11], [0.46, 12.19, 27.96], [-3.39, 10.87, 27.69], [4.22, 6.84, 28.06], [-0.83, 7.49, 27.88], [0.33, 1.33, 26.76], [4.05, 4.28, 26.55], [1.79, 3.25, 26.21], [4.77, 6.34, 26.21], [3.21, 7.74, 25.81], [-0.45, 3.59, 25.75]], "relaxed_positions_A": [[-1.59, 6.96, 7.02], [0.0, 7.86, 6.79], [-3.18, 4.51, 8.35], [-1.59, 5.61, 8.39], [-1.59, 6.75, 10.0], [-3.18, 7.88, 9.97], [-3.18, 4.5, 11.57], [-1.59, 5.62, 11.57], [-1.59, 6.74, 13.16], [-3.18, 7.87, 13.16], [0.0, 4.5, 14.75], [-1.59, 5.62, 14.75], [-1.59, 6.74, 16.34], [0.0, 7.87, 16.34], [-3.18, 4.5, 17.93], [-1.59, 5.62, 17.93], [-1.6, 6.74, 19.53], [-3.18, 7.86, 19.51], [3.16, 8.99, 21.13], [-1.61, 5.64, 21.13], [-1.64, 6.74, 22.79], [-3.2, 7.89, 22.69], [3.12, 8.99, 24.33], [-1.71, 5.68, 24.36], [-1.59, 11.46, 7.02], [0.0, 12.35, 6.79], [-3.18, 9.01, 8.35], [-1.59, 10.11, 8.39], [-1.59, 11.25, 10.0], [3.18, 3.38, 9.97], [-3.18, 8.99, 11.57], [-1.59, 10.12, 11.57], [-1.59, 11.24, 13.16], [3.18, 3.37, 13.16], [0.0, 8.99, 14.75], [-1.59, 10.12, 14.75], [-1.59, 11.24, 16.34], [0.0, 12.37, 16.34], [-3.18, 8.99, 17.93], [-1.59, 10.12, 17.93], [-1.58, 11.23, 19.52], [3.18, 3.36, 19.51], [-3.18, 9.0, 21.07], [-1.57, 10.11, 21.12], [-1.55, 11.25, 22.72], [3.23, 3.36, 22.67], [-3.14, 9.23, 24.02], [-1.58, 10.14, 24.34], [1.59, 2.47, 7.02], [3.18, 3.36, 6.79], [0.0, 0.02, 8.35], [-4.77, 10.11, 8.39], [1.59, 2.26, 10.0], [0.0, 3.38, 9.97], [0.0, 0.0, 11.57], [1.59, 1.12, 11.57], [1.59, 2.25, 13.16], [0.0, 3.37, 13.16], [-3.18, 8.99, 14.75], [1.59, 1.12, 14.75], [1.59, 2.25, 16.34], [3.18, 3.37, 16.34], [0.0, 0.0, 17.93], [1.59, 1.12, 17.93], [1.59, 2.26, 19.5], [-0.0, 3.38, 19.5], [-6.35, 9.0, 21.06], [1.59, 1.14, 21.08], [1.59, 2.33, 22.63], [-0.02, 3.4, 22.63], [0.1, 0.22, 24.02], [1.65, 1.22, 24.25], [1.59, 6.96, 7.02], [3.18, 7.86, 6.79], [0.0, 4.51, 8.35], [1.59, 5.61, 8.39], [1.59, 6.75, 10.0], [0.0, 7.88, 9.97], [0.0, 4.5, 11.57], [1.59, 5.62, 11.57], [1.59, 6.74, 13.16], [0.0, 7.87, 13.16], [3.18, 4.5, 14.75], [1.59, 5.62, 14.75], [1.59, 6.74, 16.34], [3.18, 7.87, 16.34], [0.0, 4.5, 17.93], [1.59, 5.62, 17.93], [1.6, 6.75, 19.53], [0.0, 7.86, 19.52], [-0.01, 4.54, 21.07], [1.6, 5.63, 21.12], [1.59, 6.67, 22.82], [-0.01, 7.81, 22.75], [-0.17, 4.64, 24.15], [1.58, 5.4, 24.34], [-4.77, 6.96, 7.02], [-3.18, 7.86, 6.79], [0.0, 9.01, 8.35], [1.59, 10.11, 8.39], [-4.77, 6.75, 10.0], [0.0, 12.38, 9.97], [0.0, 8.99, 11.57], [1.59, 10.12, 11.57], [1.59, 11.24, 13.16], [0.0, 12.37, 13.16], [3.18, 8.99, 14.75], [1.59, 10.12, 14.75], [-4.77, 6.74, 16.34], [-3.18, 7.87, 16.34], [0.0, 8.99, 17.93], [1.59, 10.12, 17.93], [1.59, 11.22, 19.52], [0.0, 12.35, 19.51], [0.01, 8.96, 21.12], [1.58, 10.12, 21.11], [1.62, 11.21, 22.76], [0.04, 12.36, 22.69], [0.01, 9.2, 24.09], [1.58, 10.1, 24.31], [-1.59, 2.47, 7.02], [0.0, 3.36, 6.79], [3.18, 4.51, 8.35], [4.77, 5.61, 8.39], [-1.59, 2.26, 10.0], [3.18, 7.88, 9.97], [3.18, 4.5, 11.57], [4.77, 5.62, 11.57], [4.77, 6.74, 13.16], [3.18, 7.87, 13.16], [6.36, 4.5, 14.75], [4.77, 5.62, 14.75], [-1.59, 2.25, 16.34], [0.0, 3.37, 16.34], [3.18, 4.5, 17.93], [4.77, 5.62, 17.93], [-1.59, 2.27, 19.49], [3.18, 7.88, 19.52], [3.18, 4.51, 21.07], [4.78, 5.62, 21.04], [-1.6, 2.32, 22.58], [3.15, 7.84, 22.7], [3.29, 4.58, 24.15], [4.84, 5.63, 24.07], [2.53, 6.11, 44.96], [-1.04, 3.59, 44.97], [1.61, 3.68, 44.72], [4.58, 6.2, 44.66], [0.35, 1.31, 44.43], [4.22, 4.04, 44.43], [-1.66, 4.92, 42.99], [1.49, 7.15, 42.99], [-5.06, 9.54, 42.81], [-1.73, 11.89, 42.81], [0.81, 4.77, 42.96], [2.4, 9.26, 42.83], [0.29, 12.25, 42.81], [2.58, 2.27, 43.01], [4.17, 6.78, 42.85], [-0.96, 7.28, 42.94], [0.41, 1.41, 41.29], [-3.73, 8.51, 41.57], [-1.2, 10.3, 41.56], [4.11, 4.03, 41.29], [1.48, 10.56, 41.24], [1.43, 3.88, 40.96], [4.61, 6.14, 40.94], [-1.63, 8.21, 41.21], [2.57, 6.22, 40.71], [0.4, 8.1, 40.69], [-2.19, 6.26, 40.69], [-1.14, 3.6, 40.71], [-1.68, 11.67, 39.17], [-4.86, 9.42, 39.17], [1.49, 7.17, 39.17], [-1.69, 4.93, 39.17], [0.69, 11.69, 39.17], [2.3, 2.66, 39.17], [0.41, 5.34, 39.17], [2.58, 9.01, 39.17], [-2.2, 9.02, 39.17], [5.19, 5.32, 39.17], [0.42, 8.1, 37.61], [2.58, 6.25, 37.61], [-1.16, 3.6, 37.61], [-2.21, 6.25, 37.61], [1.49, 3.8, 37.29], [1.49, 10.55, 37.29], [-1.69, 8.3, 37.29], [4.68, 6.05, 37.29], [-3.79, 8.49, 36.97], [0.42, 1.36, 36.97], [4.15, 4.01, 36.96], [-1.17, 10.34, 36.97], [-1.68, 4.92, 35.41], [1.49, 7.17, 35.41], [-4.87, 9.42, 35.41], [-1.69, 11.67, 35.41], [0.69, 4.94, 35.41], [2.3, 9.41, 35.41], [0.41, 12.09, 35.41], [2.58, 2.26, 35.41], [4.16, 6.77, 35.41], [-1.17, 7.57, 35.41], [0.42, 1.36, 33.85], [-3.78, 8.5, 33.85], [-1.16, 10.34, 33.85], [4.15, 4.0, 33.85], [1.49, 10.55, 33.53], [1.49, 3.8, 33.52], [4.67, 6.05, 33.53], [-1.68, 8.3, 33.53], [2.57, 6.25, 33.2], [0.42, 8.1, 33.21], [-2.2, 6.26, 33.2], [-1.17, 3.6, 33.2], [-1.68, 11.67, 31.64], [-4.86, 9.42, 31.64], [1.49, 7.17, 31.64], [-1.69, 4.93, 31.64], [0.69, 11.69, 31.64], [2.3, 2.66, 31.65], [0.41, 5.34, 31.64], [2.58, 9.01, 31.65], [-2.2, 9.02, 31.65], [5.19, 5.32, 31.64], [0.45, 8.11, 30.07], [2.58, 6.2, 30.16], [-1.13, 3.52, 30.18], [-2.1, 6.29, 30.13], [1.32, 3.97, 29.86], [1.59, 10.5, 29.69], [-1.61, 8.22, 29.65], [4.63, 6.11, 29.83], [-3.78, 8.36, 29.4], [0.47, 1.36, 29.52], [4.12, 3.97, 29.37], [-1.2, 10.34, 29.32], [-1.66, 5.25, 27.35], [1.6, 7.26, 27.82], [-5.01, 9.33, 28.09], [-1.67, 11.74, 27.95], [0.8, 4.86, 27.83], [2.56, 9.33, 28.09], [0.33, 12.08, 27.86], [-3.53, 10.77, 27.63], [4.02, 6.62, 27.97], [-0.99, 7.45, 27.81], [0.17, 1.22, 26.68], [3.84, 4.16, 26.14], [1.62, 3.17, 26.18], [4.65, 6.37, 26.09], [3.11, 7.76, 25.76], [-0.58, 3.57, 25.7]], "largest_force_eV_per_A": 0.069}, "notes_on_the_results": {"warnings": ["In the slab of La₂Zr₂O₇, the elements' potentials have shifted from the bulk's by amounts that differ by 0.29 eV, and their mean places its edges.", "La₂Zr₂O₇'s bare levels, and so the dipole, are those of its partly filled plane, and may be far from a real surface's. So may the line-up, where the crystals hardly bond.", "The joined cell has rearranged, moving an atom of O in La₂Zr₂O₇ by 1.6 Å, and another search could end elsewhere."]}, "run_times": ["structure search with the learned potential PET-MAD and D3 (254 atoms): 853 s on 16 vCPUs (AMD EPYC).", "r²SCAN+rVV10 potentials and edges of a bulk crystal in our DFT code, 2 runs (2 to 22 atoms): 6 to 9 s each on 16 vCPUs (AMD EPYC).", "HSE06 band edges of a bulk crystal in our DFT code (2 atoms): 4 s on 16 vCPUs (AMD EPYC).", "HSE06 band edges of a bulk crystal in our DFT code (22 atoms): 13 s on 60 vCPUs (AMD EPYC).", "r²SCAN+rVV10 relaxation of a slab in our DFT code, 3 runs (110 to 254 atoms): 104 to 3,090 s each on 16 vCPUs (Intel Xeon).", "r²SCAN+rVV10 single point of a slab in our DFT code, 3 runs (110 to 254 atoms): 73 to 665 s each on 16 vCPUs (Intel Xeon)."]}